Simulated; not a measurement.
{"series": "Local modes of Si_Hf–H_i in monoclinic HfO₂, by charge", "what_changes": "the charge", "about": "These values are gathered from the members' own records, and the series may have further members that aren't given here. A pair of members is compared in the methods that have both. The methods disagree on it if two put it in opposite orders, each by more than any stated margin, and it's otherwise too close to tell if one is within that margin. Signs are counted likewise. A percentage is null where the mean size is within the margin. Agreement between methods doesn't show that they're right.", "quantities": [{"quantity": "the harmonic wavenumber of the highest local vibrational mode of the defect's light atoms and their neighbours, in cm⁻¹", "methods_and_checks": ["Plane-wave PAW DFT in VASP, by finite displacements, in cells of 64 to 224 sites. Each method relaxes the defect itself, on one fixed lattice. A mode counts as local only outside the host's phonon bands, so a defect with none may still vibrate faster than one whose mode lies in a gap between them. Another method's value is for the mode that is highest in r²SCAN, though it may not be that method's own highest. It's r²SCAN's value times their ratio, which may be from a smaller cell or fewer k-points. A small v is a vacancy. For modes of H, r²SCAN passed a check against 43 measured lines, mostly stretches, in Si, Ge, III–V and II–VI compounds and oxides. Taking the anharmonic fundamental where one is given, it was 3.3% off on average and 12% at worst, and its changes between defects in one host were 15% off, with the right sign in all 61 that were over 3%. Ten of those stretches have only a harmonic value, which was 5% too high on average. With the same anharmonic shifts, HSE06 was about 4% off (mostly too high), PBEsol 6% (mostly too low) and RPBE 3%."], "members": [{"member": "-1", "note": "In r²SCAN it lies 234% above the host's phonon bands. The light atom with the largest share is H (97%), which is nearest to Si at 1.40 Å.", "r²SCAN": 2738.0, "HSE06": 2735.0, "PBEsol": 2604.0, "RPBE": 2700.0}, {"member": "+1", "note": "In r²SCAN it lies 300% above the host's phonon bands. The light atom with the largest share is H (94%), which is nearest to O at 0.99 Å and Hf at 2.56 Å.", "r²SCAN": 3278.0, "HSE06": 3351.0, "PBEsol": 3039.0, "RPBE": 3174.0}], "agreement": {"margin": 10.0, "all methods": {"on_each_member's_sign": {"agree": 2, "disagree": 0}, "on_each_pair's_order": {"agree": 1, "disagree": 0}}, "HSE06 against r²SCAN": {"on_each_member's_sign": {"agree": 2, "disagree": 0}, "on_each_pair's_order": {"agree": 1, "disagree": 0}, "mean_difference": 35.0, "mean_absolute_difference_as_percent_of_the_mean_size": 1.3, "mean_absolute_difference_in_changes_between_members_as_percent_of_their_mean_size": 14.1}, "PBEsol against r²SCAN": {"on_each_member's_sign": {"agree": 2, "disagree": 0}, "on_each_pair's_order": {"agree": 1, "disagree": 0}, "mean_difference": -186.0, "mean_absolute_difference_as_percent_of_the_mean_size": 6.2, "mean_absolute_difference_in_changes_between_members_as_percent_of_their_mean_size": 19.4}, "RPBE against r²SCAN": {"on_each_member's_sign": {"agree": 2, "disagree": 0}, "on_each_pair's_order": {"agree": 1, "disagree": 0}, "mean_difference": -71.0, "mean_absolute_difference_as_percent_of_the_mean_size": 2.4, "mean_absolute_difference_in_changes_between_members_as_percent_of_their_mean_size": 12.2}}}]}